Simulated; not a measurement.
{"material": "R3m GeTe(11-20) on Pnma YF₃(010)", "family": "junctions of semiconductors and insulators", "design": {"substrate": "YF3", "film": "GeTe", "fit": 1}, "method": "One abrupt interface between two stoichiometric slabs in vacuum, at 0 K, with the film strained to the substrate. Indices are on the axes of each space group's standard setting. Each crystal was relaxed beforehand in r²SCAN+rVV10 in VASP. The learned potential PET-MAD ranked its faces and endings, and with D3 chose the arrangement, and but for magnetic metals and some other magnets set the film's thinning and inner displacements and each slab's far face, which DFT holds as they are. r²SCAN+rVV10 in our DFT code (PAW, 480 eV, dipole correction) relaxed up to 6 Å on each side of the interface, and the same atoms of each slab alone, for up to three pairs of endings. The values are those of the pair with the highest work of separation less the cost of its two cuts, which is the potential's less what the bare slabs gain in DFT. Band edges are those of the unstrained bulk crystals in HSE06, plus any spin–orbit shift, lined up by the atoms' potentials in each slab's middle, and followed to the interface along any field there. The spin–orbit shifts of GeTe are HSE06's own, on that build. They're how far the whole zone's edges move, against the mean potential, when the coupling is turned on. The spin–orbit shifts of YF₃ are from r²SCAN in VASP.", "check_against_measurements": {"summary": "The valence offsets were compared with published measurements on 103 pairs, whatever face was measured, and the conduction offsets on 40, many of them derived from measured gaps. They were 0.91 and 0.93 eV off (root mean square). Half of the valence offsets were within 0.38 eV, but 19 missed by over 1 eV, and the worst by 3.9 eV. Sorted afterwards, those with a face that is said to be made neutral by a partly filled plane, or with a warning of a field, did no better than predicting no change, and those with a gap of over 6 eV were about 1.2 eV off. The work and the dipole are unchecked. About a fifth of the library was added after this comparison: most of its magnets, ordered alloys and semimetals, every crystal of over 24 atoms, and those with Pr, Nd or a noble gas.", "properties": {"valence offset": {"bar": "missed, with a mean error in a change of 0.92 eV, against a bar of 0.35 and 1.76 for predicting no change", "least_change_taken_as_resolved": "0.95 eV"}, "conduction offset": {"bar": "missed, with a mean error in a change of 0.70 eV, against a bar of 0.35 and 1.42 for predicting no change", "least_change_taken_as_resolved": "0.95 eV"}}}, "known_limit": "Our DFT code often warns that a k-mesh, which is shifted off Γ, lacks the crystal's symmetry. For 107 bulk crystals with that warning, the HSE06 gaps were within 0.1 eV of VASP's. Its effect on the slabs is untested.", "warnings": ["Nothing tests how far the two crystals would react in time, or whether this interface could be grown. Other faces, endings or oxygen contents can give very different values."], "caution": "Some of these results are doubtful; see the notes after them.", "substrate": {"formula": "YF3", "space_group": "Pnma", "lattice_lengths_A": [6.37, 6.835, 4.34], "face": "(010)", "cells_in_the_ending": 1, "outer_planes_before_relaxing": "F₂, Y₂F₂ at 1.3 Å, F₂ at 2.6 Å", "on_the_relaxed_bare_face": "each element's outermost atom lies at a depth of 0.0 Å for F and 1.3 Å for Y", "hse06_gap_eV": 10.31, "r2scan_rvv10_gap_without_spin_orbit_coupling_eV": 8.72, "spin_orbit_coupling_included": true, "bare_ionisation_energy_eV": 10.79, "bare_electron_affinity_eV": 0.48}, "film": {"formula": "GeTe", "space_group": "R3m", "lattice_lengths_A": [4.177, 4.177, 10.751], "face": "(11-20)", "cells_in_the_ending": 1, "outer_planes_before_relaxing": "GeTe, GeTe at 2.1 Å", "on_the_relaxed_bare_face": "each element's outermost atom lies at a depth of 0.0 Å for Te and 0.2 Å for Ge", "note": "The lattice lengths are the unstrained crystal's, and the bare levels the strained film's.", "hse06_gap_eV": 0.6, "r2scan_rvv10_gap_without_spin_orbit_coupling_eV": 0.55, "spin_orbit_coupling_included": true, "bare_ionisation_energy_eV": 4.68, "bare_electron_affinity_eV": 4.08}, "fit": "3 cells of GeTe(11-20) on 3 of YF₃(010), with [1-102] along [101], in 82.9 Å² and 210 atoms; the film is strained by +4.6% and +1.9% in the plane and −1.8% along its normal", "values": {"valence_offset_eV": 6.21, "conduction_offset_eV": -3.5, "work_of_separation_J_per_m2": 0.22, "shortest_distance_across_A": 2.89, "interface_dipole_eV": 0.1, "alignment": "straddling (type I), with the lower conduction edge in GeTe and the higher valence edge in GeTe"}, "standard_errors": {}, "definitions": {"valence_offset_eV": "The film's valence edge less the substrate's.", "conduction_offset_eV": "The film's conduction edge less the substrate's.", "work_of_separation_J_per_m2": "The energy to part the interface into two relaxed slabs, with the film still strained.", "shortest_distance_across_A": "The shortest distance between an atom of the substrate and one of the film.", "interface_dipole_eV": "How far joining raises the film's levels against the substrate's, from where a common vacuum level puts them."}, "search": ["the learned potential PET-MAD, with D3's dispersion, relaxed 32 placings, and has a work of separation of 0.27 J/m² for this one", "YF₃ ends, before relaxing and in one cell of its face, in F₂, Y₂F₂ at 1.3 Å, F₂ at 2.6 Å", "GeTe ends, before relaxing and in one cell of its face, in GeTe, GeTe at 2.1 Å"], "other_endings": [], "bonding": "shortest distance across 2.89 Å (Ge–F, the film's atom first); contacts within 1.17 times their covalent radii and 0.7 Å of both atoms' shortest: none", "structure": {"cell_A": [[4.34, 6.37, 0.0], [-8.679, 6.37, 0.0], [0.0, 0.0, 56.0]], "symbols": "F F Y Y F F F F F F Y Y F F F F F F Y Y F F F F F F Y Y F F F F F F Y Y F F F F F F Y Y F F F F F F Y Y F F F F F F Y Y F F F F F F Y Y F F F F F F Y Y F F F F F F Y Y F F F F F F Y Y F F F F F F Y Y F F F F F F Y Y F F F F F F Y Y F F F F F F Y Y F F F F F F Y Y F F F F F F Y Y F F F F Ge Te Ge Te Ge Te Ge Te Ge Te Ge Te Ge Te Ge Te Ge Te Ge Te Ge Te Ge Te Ge Te Ge Te Ge Te Ge Te Ge Te Ge Te Ge Te Ge Te Ge Te Ge Te Ge Te Ge Te Ge Te Ge Te Ge Te Ge Te Ge Te Ge Te Ge Te Ge Te Ge Te", "substrate_atoms": 144, "positions_from_the_learned_potential_A": [[-1.57, 10.56, 6.59], [-0.6, 7.38, 6.59], [-4.68, 5.56, 7.86], [-1.83, 8.74, 7.86], [-3.89, 9.69, 7.82], [-2.61, 6.5, 7.82], [-0.55, 7.42, 9.18], [-1.62, 10.61, 9.18], [-3.82, 11.7, 10.01], [-2.69, 8.51, 10.01], [-4.07, 7.21, 11.31], [-2.45, 10.39, 11.31], [-0.37, 9.42, 11.31], [-6.14, 6.23, 11.31], [-2.68, 8.5, 12.59], [-3.83, 11.68, 12.59], [-1.66, 10.61, 13.46], [-0.51, 7.43, 13.46], [-4.61, 5.54, 14.73], [-1.9, 8.72, 14.73], [-3.97, 9.69, 14.73], [-2.54, 6.5, 14.73], [-0.51, 7.43, 16.01], [-1.66, 10.61, 16.01], [-3.83, 11.68, 16.87], [-2.68, 8.5, 16.87], [-4.07, 7.2, 18.15], [-2.44, 10.39, 18.15], [-0.37, 9.42, 18.15], [-6.14, 6.24, 18.15], [-2.68, 8.5, 19.43], [-3.83, 11.68, 19.43], [-1.66, 10.61, 20.29], [-0.51, 7.43, 20.29], [-4.61, 5.53, 21.55], [-1.89, 8.71, 21.55], [-3.97, 9.69, 21.58], [-2.53, 6.5, 21.58], [-0.52, 7.4, 22.88], [-1.66, 10.61, 22.87], [-3.8, 11.69, 23.72], [-2.72, 8.49, 23.67], [-4.0, 7.16, 24.96], [-2.51, 10.36, 24.99], [-0.44, 9.43, 25.04], [-6.08, 6.26, 25.05], [-2.67, 8.45, 26.19], [-3.71, 11.73, 26.29], [2.77, 4.19, 6.59], [-4.94, 7.38, 6.59], [-4.68, 11.93, 7.86], [-6.17, 8.74, 7.86], [0.45, 3.32, 7.82], [-6.95, 6.5, 7.82], [-4.89, 7.42, 9.18], [2.72, 4.24, 9.18], [0.52, 5.33, 10.01], [-7.03, 8.51, 10.01], [0.27, 0.84, 11.31], [1.89, 4.02, 11.31], [-4.71, 9.42, 11.31], [2.54, 6.23, 11.31], [-7.02, 8.5, 12.59], [0.51, 5.31, 12.59], [2.68, 4.24, 13.46], [-4.85, 7.43, 13.46], [-4.61, 11.91, 14.73], [-6.24, 8.72, 14.73], [0.37, 3.32, 14.73], [-6.88, 6.5, 14.73], [-4.85, 7.43, 16.01], [2.68, 4.24, 16.01], [0.51, 5.31, 16.87], [-7.02, 8.5, 16.87], [0.27, 0.83, 18.15], [1.9, 4.02, 18.15], [-4.71, 9.42, 18.15], [2.54, 6.24, 18.15], [-7.02, 8.5, 19.43], [0.51, 5.31, 19.43], [2.68, 4.24, 20.29], [-4.85, 7.43, 20.29], [-4.61, 11.9, 21.56], [-6.24, 8.71, 21.56], [0.37, 3.32, 21.58], [-6.88, 6.5, 21.58], [-4.87, 7.41, 22.86], [2.7, 4.23, 22.88], [0.55, 5.31, 23.73], [-7.06, 8.52, 23.72], [0.34, 0.82, 25.04], [1.87, 4.01, 25.0], [-4.74, 9.43, 25.08], [2.63, 6.25, 25.08], [-7.02, 8.58, 26.3], [0.67, 5.37, 26.35], [-1.57, 4.19, 6.59], [-0.6, 1.01, 6.59], [-0.34, 5.56, 7.86], [-1.83, 2.38, 7.86], [-3.89, 3.32, 7.82], [1.73, 6.5, 7.82], [-0.55, 1.05, 9.18], [-1.62, 4.24, 9.18], [-3.82, 5.33, 10.01], [-2.69, 2.14, 10.01], [0.27, 7.21, 11.31], [-2.45, 4.02, 11.31], [-0.37, 3.05, 11.31], [-1.8, 6.23, 11.31], [-2.68, 2.13, 12.59], [-3.83, 5.31, 12.59], [-1.66, 4.24, 13.46], [-0.51, 1.06, 13.46], [-0.27, 5.54, 14.73], [-1.9, 2.35, 14.73], [-3.97, 3.32, 14.73], [1.8, 6.5, 14.73], [-0.51, 1.06, 16.01], [-1.66, 4.24, 16.01], [-3.83, 5.31, 16.87], [-2.68, 2.13, 16.87], [0.27, 7.2, 18.15], [-2.44, 4.02, 18.15], [-0.37, 3.05, 18.15], [-1.8, 6.24, 18.15], [-2.68, 2.13, 19.43], [-3.83, 5.31, 19.43], [-1.66, 4.24, 20.29], [-0.51, 1.06, 20.29], [-0.27, 5.53, 21.56], [-1.9, 2.34, 21.57], [-3.97, 3.31, 21.59], [1.8, 6.5, 21.59], [-0.51, 1.05, 22.88], [-1.63, 4.21, 22.89], [-3.78, 5.3, 23.69], [-2.71, 2.12, 23.74], [0.32, 7.18, 25.01], [-2.52, 3.98, 25.04], [-0.44, 3.05, 25.14], [-1.71, 6.17, 25.08], [-2.85, 2.17, 26.34], [-3.83, 5.36, 26.25], [-4.98, 4.08, 49.17], [-1.72, 5.29, 49.41], [-2.58, 7.17, 47.56], [-5.39, 6.37, 47.41], [-4.85, 3.82, 45.19], [-1.74, 5.27, 45.27], [-2.58, 6.97, 43.22], [-5.37, 6.29, 43.22], [-4.75, 3.79, 41.17], [-1.75, 5.23, 41.17], [-2.58, 6.97, 39.12], [-5.37, 6.29, 39.12], [-4.75, 3.79, 37.07], [-1.75, 5.23, 37.07], [-2.58, 6.97, 35.02], [-5.37, 6.29, 35.02], [-4.85, 3.81, 33.03], [-1.75, 5.24, 32.99], [-2.64, 7.17, 30.7], [-5.41, 6.36, 30.81], [-5.03, 4.06, 29.05], [-1.74, 5.27, 28.85], [0.81, 6.2, 49.17], [-0.27, 1.05, 49.41], [-1.13, 2.93, 47.56], [0.4, 8.49, 47.41], [0.93, 5.95, 45.19], [-0.3, 1.02, 45.27], [-1.13, 2.73, 43.22], [0.42, 8.42, 43.22], [1.04, 5.91, 41.17], [-0.31, 0.99, 41.17], [-1.13, 2.73, 39.12], [0.42, 8.42, 39.12], [1.04, 5.91, 37.07], [-0.31, 0.99, 37.07], [-1.13, 2.73, 35.02], [0.42, 8.42, 35.02], [0.93, 5.93, 33.03], [-0.31, 1.02, 33.0], [-1.19, 2.95, 30.66], [0.37, 8.5, 30.82], [0.78, 6.18, 29.01], [-0.33, 1.02, 28.84], [-6.43, 8.33, 49.17], [-3.17, 9.54, 49.41], [-4.03, 11.42, 47.56], [1.84, 4.25, 47.41], [-6.3, 8.07, 45.19], [-3.19, 9.51, 45.27], [-4.03, 11.22, 43.22], [1.86, 4.17, 43.22], [-6.2, 8.03, 41.17], [-3.2, 9.48, 41.17], [-4.03, 11.22, 39.12], [1.86, 4.17, 39.12], [-6.2, 8.03, 37.07], [-3.2, 9.48, 37.07], [-4.03, 11.22, 35.02], [1.86, 4.17, 35.02], [-6.32, 8.06, 33.04], [-3.2, 9.49, 33.0], [-4.07, 11.4, 30.76], [1.82, 4.23, 30.82], [-6.5, 8.29, 28.99], [-3.23, 9.55, 28.93]], "relaxed_positions_A": [[-1.57, 10.56, 6.59], [-0.6, 7.38, 6.59], [-4.68, 5.56, 7.86], [-1.83, 8.74, 7.86], [-3.89, 9.69, 7.82], [-2.61, 6.5, 7.82], [-0.55, 7.42, 9.18], [-1.62, 10.61, 9.18], [-3.82, 11.7, 10.01], [-2.69, 8.51, 10.01], [-4.07, 7.21, 11.31], [-2.45, 10.39, 11.31], [-0.37, 9.42, 11.31], [-6.14, 6.23, 11.31], [-2.68, 8.5, 12.59], [-3.83, 11.68, 12.59], [-1.66, 10.61, 13.46], [-0.51, 7.43, 13.46], [-4.61, 5.54, 14.73], [-1.9, 8.72, 14.73], [-3.97, 9.69, 14.73], [-2.54, 6.5, 14.73], [-0.51, 7.43, 16.01], [-1.66, 10.61, 16.01], [-3.83, 11.68, 16.87], [-2.68, 8.5, 16.87], [-4.07, 7.2, 18.15], [-2.44, 10.39, 18.15], [-0.37, 9.42, 18.15], [-6.14, 6.24, 18.15], [-2.68, 8.5, 19.43], [-3.83, 11.68, 19.43], [-1.66, 10.61, 20.29], [-0.51, 7.43, 20.29], [-4.62, 5.53, 21.56], [-1.88, 8.72, 21.56], [-3.97, 9.7, 21.55], [-2.54, 6.5, 21.56], [-0.52, 7.41, 22.87], [-1.65, 10.61, 22.86], [-3.79, 11.69, 23.69], [-2.73, 8.49, 23.64], [-3.99, 7.16, 24.96], [-2.51, 10.35, 24.98], [-0.44, 9.43, 25.0], [-6.08, 6.25, 25.03], [-2.67, 8.45, 26.16], [-3.73, 11.71, 26.24], [2.77, 4.19, 6.59], [-4.94, 7.38, 6.59], [-4.68, 11.93, 7.86], [-6.17, 8.74, 7.86], [0.45, 3.32, 7.82], [-6.95, 6.5, 7.82], [-4.89, 7.42, 9.18], [2.72, 4.24, 9.18], [0.52, 5.33, 10.01], [-7.03, 8.51, 10.01], [0.27, 0.84, 11.31], [1.89, 4.02, 11.31], [-4.71, 9.42, 11.31], [2.54, 6.23, 11.31], [-7.02, 8.5, 12.59], [0.51, 5.31, 12.59], [2.68, 4.24, 13.46], [-4.85, 7.43, 13.46], [-4.61, 11.91, 14.73], [-6.24, 8.72, 14.73], [0.37, 3.32, 14.73], [-6.88, 6.5, 14.73], [-4.85, 7.43, 16.01], [2.68, 4.24, 16.01], [0.51, 5.31, 16.87], [-7.02, 8.5, 16.87], [0.27, 0.83, 18.15], [1.9, 4.02, 18.15], [-4.71, 9.42, 18.15], [2.54, 6.24, 18.15], [-7.02, 8.5, 19.43], [0.51, 5.31, 19.43], [2.68, 4.24, 20.29], [-4.85, 7.43, 20.29], [-4.61, 11.91, 21.57], [-6.23, 8.72, 21.56], [0.38, 3.33, 21.56], [-6.88, 6.51, 21.56], [-4.87, 7.41, 22.86], [2.7, 4.23, 22.86], [0.56, 5.31, 23.7], [-7.07, 8.52, 23.69], [0.35, 0.82, 25.03], [1.87, 4.0, 24.98], [-4.74, 9.42, 25.04], [2.62, 6.25, 25.04], [-7.02, 8.57, 26.24], [0.65, 5.34, 26.28], [-1.57, 4.19, 6.59], [-0.6, 1.01, 6.59], [-0.34, 5.56, 7.86], [-1.83, 2.38, 7.86], [-3.89, 3.32, 7.82], [1.73, 6.5, 7.82], [-0.55, 1.05, 9.18], [-1.62, 4.24, 9.18], [-3.82, 5.33, 10.01], [-2.69, 2.14, 10.01], [0.27, 7.21, 11.31], [-2.45, 4.02, 11.31], [-0.37, 3.05, 11.31], [-1.8, 6.23, 11.31], [-2.68, 2.13, 12.59], [-3.83, 5.31, 12.59], [-1.66, 4.24, 13.46], [-0.51, 1.06, 13.46], [-0.27, 5.54, 14.73], [-1.9, 2.35, 14.73], [-3.97, 3.32, 14.73], [1.8, 6.5, 14.73], [-0.51, 1.06, 16.01], [-1.66, 4.24, 16.01], [-3.83, 5.31, 16.87], [-2.68, 2.13, 16.87], [0.27, 7.2, 18.15], [-2.44, 4.02, 18.15], [-0.37, 3.05, 18.15], [-1.8, 6.24, 18.15], [-2.68, 2.13, 19.43], [-3.83, 5.31, 19.43], [-1.66, 4.24, 20.29], [-0.51, 1.06, 20.29], [-0.28, 5.53, 21.57], [-1.89, 2.35, 21.58], [-3.97, 3.32, 21.57], [1.8, 6.51, 21.57], [-0.52, 1.05, 22.87], [-1.63, 4.21, 22.88], [-3.77, 5.3, 23.67], [-2.72, 2.12, 23.71], [0.33, 7.17, 25.0], [-2.52, 3.97, 25.03], [-0.45, 3.04, 25.1], [-1.71, 6.17, 25.04], [-2.85, 2.16, 26.3], [-3.83, 5.35, 26.22], [-4.99, 4.08, 49.17], [-1.73, 5.29, 49.41], [-2.59, 7.17, 47.56], [-5.4, 6.37, 47.42], [-4.86, 3.82, 45.19], [-1.75, 5.26, 45.27], [-2.58, 6.97, 43.22], [-5.37, 6.29, 43.23], [-4.75, 3.78, 41.17], [-1.76, 5.23, 41.18], [-2.58, 6.97, 39.12], [-5.37, 6.29, 39.13], [-4.75, 3.78, 37.07], [-1.76, 5.23, 37.08], [-2.58, 6.97, 35.02], [-5.37, 6.29, 35.03], [-4.88, 3.81, 33.08], [-1.75, 5.27, 32.98], [-2.64, 7.15, 30.74], [-5.43, 6.36, 30.83], [-5.08, 4.07, 29.09], [-1.73, 5.29, 28.87], [0.8, 6.2, 49.17], [-0.28, 1.04, 49.41], [-1.14, 2.92, 47.56], [0.39, 8.49, 47.42], [0.93, 5.94, 45.19], [-0.3, 1.01, 45.27], [-1.14, 2.72, 43.22], [0.41, 8.41, 43.23], [1.03, 5.91, 41.17], [-0.31, 0.98, 41.18], [-1.14, 2.72, 39.12], [0.41, 8.41, 39.13], [1.03, 5.91, 37.07], [-0.31, 0.98, 37.08], [-1.14, 2.72, 35.02], [0.41, 8.41, 35.03], [0.91, 5.93, 33.07], [-0.31, 1.04, 32.97], [-1.21, 2.94, 30.7], [0.35, 8.51, 30.84], [0.76, 6.2, 29.09], [-0.34, 1.05, 28.86], [-6.43, 8.32, 49.17], [-3.17, 9.53, 49.41], [-4.03, 11.42, 47.56], [1.84, 4.24, 47.42], [-6.3, 8.07, 45.19], [-3.2, 9.51, 45.27], [-4.03, 11.21, 43.22], [1.86, 4.16, 43.23], [-6.2, 8.03, 41.17], [-3.2, 9.47, 41.18], [-4.03, 11.21, 39.12], [1.86, 4.16, 39.13], [-6.2, 8.03, 37.07], [-3.2, 9.47, 37.08], [-4.03, 11.21, 35.02], [1.86, 4.16, 35.03], [-6.33, 8.05, 33.07], [-3.2, 9.52, 32.99], [-4.09, 11.42, 30.8], [1.8, 4.24, 30.84], [-6.52, 8.31, 29.07], [-3.24, 9.56, 28.98]], "largest_force_eV_per_A": 0.078}, "notes_on_the_results": {"warnings": ["The comparison with measurements had no search of the whole zone, and took every spin–orbit shift from r²SCAN, so it doesn't test how the edges of GeTe are found here."]}, "run_times": ["structure search with the learned potential PET-MAD and D3 (210 atoms): 383 s on 16 vCPUs (Intel Xeon).", "r²SCAN+rVV10 potentials and edges of a bulk crystal in our DFT code, 2 runs (2 to 16 atoms): 5 to 11 s each on 16 vCPUs (AMD EPYC).", "HSE06 band edges of a bulk crystal in our DFT code, 2 runs (2 to 16 atoms): 9 to 11 s each on 16 vCPUs (AMD EPYC, Intel Xeon).", "r²SCAN+rVV10 relaxation of a slab in our DFT code, 3 runs (66 to 210 atoms): 79 to 1,025 s each on 16 vCPUs (AMD EPYC).", "r²SCAN+rVV10 single point of a slab in our DFT code, 3 runs (66 to 210 atoms): 62 to 398 s each on 16 vCPUs (AMD EPYC).", "HSE06 band edges of YF₃, at listed points and over the zone, in our DFT code (16 atoms): 12 s on 16 vCPUs (AMD EPYC).", "HSE06 band edges of GeTe, at listed points and over the zone, in our DFT code (2 atoms): 11 s on 16 vCPUs (AMD EPYC).", "HSE06 band edges of GeTe over the zone, without and with spin–orbit coupling, each started from r²SCAN, in our DFT code (2 atoms): 110 s on 16 vCPUs (Intel Xeon)."]}